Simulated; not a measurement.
{"formula": "La4Ni2Ag3", "space_group": "P2/m", "property": "orbital make-up of the electronic states", "method": {"name": "r²SCAN, with Löwdin's projections of the states", "program": "our DFT code", "known_error": "In our tests on 61 crystals, our DFT code and VASP agreed within 0.05 eV on a centre and 1 point on a share nine times in ten, but another choice of orbitals often changes a share by 10 to 60% of itself, and typically moves a centre by 0.1 eV, or by 0.3 for an early metal's d and 0.7 for a metal's p."}, "notes": ["Our DFT code projects the states on free atoms' orbitals, made orthogonal by Löwdin's method, and our own script averages over energy, so counts and shares are approximate.", "A shell's centre is the mean energy of the middle 80% of its filled states, over all its element's atoms, and its marks are the means around their 10% and 90% points. Its count includes its share of the bonds, so a formally empty shell has one too.", "Energies are from the Fermi level, and states are counted down to −12 eV, or −17 for La 5d. A shell may have gaps between its marks, so its centre is a mean and needn't be a level. Weight in a distant band can pull a mark far out, and the centre too.", "Densities of states are of both spins, and are converged to about 5%, except beside narrow peaks and in dips. Those at the Fermi level are averaged over about 0.1 eV, so beside a steep edge they take in its tail.", "The rest of the states lies in shells that aren't named, such as most elements' outer s, or in no orbital, as between the atoms. Most metals' empty p shells aren't projected on, so their neighbours' counts and shares take in part of that weight.", "The d shell of La is wide enough to take in part of the neighbours' states, so its weight in the filled states and at the Fermi level can be too high.", "The f shell of La is empty in the free atom, so its count is mixed in from other states, and its weight in the filled states and at the Fermi level depends much on the projection."], "values": {"filled_shells": {"La 5d": {"electrons_per_atom": 2.4, "centre_eV": -1.86, "lower_mark_eV": -4.4, "upper_mark_eV": -0.2}, "La 4f": {"electrons_per_atom": 0.2, "centre_eV": -1.62, "lower_mark_eV": -4.3, "upper_mark_eV": -0.2}, "Ni 3d": {"electrons_per_atom": 8.9, "centre_eV": -1.9, "lower_mark_eV": -2.7, "upper_mark_eV": -1.2}, "Ag 4d": {"electrons_per_atom": 9.7, "centre_eV": -5.0, "lower_mark_eV": -5.3, "upper_mark_eV": -4.5}}, "states_at_the_fermi_level_per_eV_per_atom": 0.79, "mean_states_per_eV_per_atom_in_ranges_from_the_fermi_level": {"−1.5 to 0 eV": 0.76, "−0.3 to 0 eV": 0.85, "0 to 0.3 eV": 0.69, "0 to 1.5 eV": 0.95}, "shares_at_the_fermi_level_percent": {"La 5d": 59, "Ni 3d": 10, "La 4f": 6, "Ag 4d": 2, "the rest": 23}, "states_at_the_fermi_level_per_eV_per_atom_of_its_element": {"La 5d": 1.06, "La 4f": 0.11, "Ni 3d": 0.35, "Ag 4d": 0.055}}, "structure": {"cell": {"a": 7.474, "b": 3.781, "c": 8.117, "beta": 107.25}, "sites": [["La", "2m", 0.0808, 0, 0.7191], ["La", "2m", 0.3982, 0, 0.1984], ["Ni", "2n", 0.338, 0.5, 0.8978], ["Ag", "1b", 0, 0.5, 0], ["Ag", "2n", 0.3015, 0.5, 0.5116]], "relaxed_in": "r²SCAN", "starting_structure": "a guess, made by putting other elements into another crystal's structure, and relaxing or resizing it with learned potentials"}, "ground_state": {"method": "r²SCAN", "program": "our DFT code", "energy_above_hull_meV_per_atom": 0, "magnetic_order": "none"}, "notes_on_the_results": {"notes": ["Within 1.5 eV of the Fermi level the density of states, per eV and atom and averaged over about 0.1 eV, is highest (1.46) at the lower end of that range. Within 1.5 eV of the Fermi level it is lowest (0.40) at −0.65 eV."]}, "run_times": {"this_property": ["Our DFT code, r²SCAN single point with density of states (9 atoms, 225 k-points, 1,377-point k-mesh for the density of states): 45 s on 16 vCPUs (AMD EPYC)."]}}